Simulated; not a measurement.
{"material": "P3₂21 SiO₂(01-11) on F-43m NdPdBi(110)", "family": "junctions of semiconductors and insulators", "design": {"substrate": "NdPdBi", "film": "SiO2", "fit": 1}, "method": "One abrupt interface between two stoichiometric slabs in vacuum, at 0 K, with the film strained to the substrate. Indices are on the axes of each space group's standard setting. Each crystal was relaxed beforehand in r²SCAN+rVV10 in VASP. The learned potential PET-MAD ranked its faces and endings, and with D3 chose the arrangement, and but for magnetic metals and some other magnets set the film's thinning and inner displacements and each slab's far face, which DFT holds as they are. r²SCAN+rVV10 in our DFT code (PAW, 480 eV, dipole correction) relaxed up to 6 Å on each side of the interface, and the same atoms of each slab alone, for up to three pairs of endings. The values are those of the pair with the highest work of separation less the cost of its two cuts, which is the potential's less what the bare slabs gain in DFT. Band edges are those of the unstrained bulk crystals in HSE06, plus any spin–orbit shift from r²SCAN in VASP, lined up by the atoms' potentials in each slab's middle, and followed to the interface along any field there.", "check_against_measurements": {"summary": "The valence offsets were compared with published measurements on 103 pairs, whatever face was measured, and the conduction offsets on 40, many of them derived from measured gaps. They were 0.91 and 0.93 eV off (root mean square). Half of the valence offsets were within 0.38 eV, but 19 missed by over 1 eV, and the worst by 3.9 eV. Sorted afterwards, those with a face that is said to be made neutral by a partly filled plane, or with a warning of a field, did no better than predicting no change, and those with a gap of over 6 eV were about 1.2 eV off. The work and the dipole are unchecked. About a fifth of the library was added after this comparison: most of its magnets, ordered alloys and semimetals, every crystal of over 24 atoms, and those with Pr, Nd or a noble gas.", "properties": {"valence offset": {"bar": "missed, with a mean error in a change of 0.92 eV, against a bar of 0.35 and 1.76 for predicting no change", "least_change_taken_as_resolved": "0.95 eV"}, "conduction offset": {"bar": "missed, with a mean error in a change of 0.70 eV, against a bar of 0.35 and 1.42 for predicting no change", "least_change_taken_as_resolved": "0.95 eV"}}}, "warnings": ["Spin–orbit coupling may close or invert NdPdBi's gap, which these edges don't allow for, so they may be out by a few tenths of an eV.", "The 4f electrons of Nd are held in the core, as for a trivalent atom, by pslibrary's PAW files with an added f projector that was set by agreement with VASP.", "In real NdPdBi, 4f levels can lie inside this gap, which may then be narrower, and neither code has them.", "Nothing tests how far the two crystals would react in time, or whether this interface could be grown. Other faces, endings or oxygen contents can give very different values."], "caution": "Some of these results are doubtful; see the notes after them.", "substrate": {"formula": "NdPdBi", "space_group": "F-43m", "lattice_lengths_A": [6.797, 6.797, 6.797], "face": "(110)", "cells_in_the_ending": 1, "outer_planes_before_relaxing": "NdPdBi, NdPdBi at 2.4 Å", "on_the_relaxed_bare_face": "each element's outermost atom lies at a depth of 0.0 Å for Bi, 0.2 Å for Nd and 0.3 Å for Pd", "hse06_gap_eV": 0.21, "r2scan_rvv10_gap_without_spin_orbit_coupling_eV": 0.22, "spin_orbit_coupling_included": true, "bare_ionisation_energy_eV": 3.49, "bare_electron_affinity_eV": 3.28}, "film": {"formula": "SiO2", "space_group": "P3_221", "lattice_lengths_A": [4.874, 4.874, 5.383], "face": "(01-11)", "cells_in_the_ending": 1, "outer_planes_before_relaxing": "O, SiO at 0.9 Å, SiO₂ at 1.3 Å, SiO at 1.7 Å", "on_the_relaxed_bare_face": "each element's outermost atom lies at a depth of 0.0 Å for O and 0.9 Å for Si", "note": "The lattice lengths are the unstrained crystal's, and the bare levels the strained film's.", "hse06_gap_eV": 7.86, "r2scan_rvv10_gap_without_spin_orbit_coupling_eV": 6.59, "spin_orbit_coupling_included": false, "bare_ionisation_energy_eV": 9.24, "bare_electron_affinity_eV": 1.38}, "fit": "2 cells of SiO₂(01-11) on 2 of NdPdBi(110), with [2-1-10] along [1-10], in 65.3 Å² and 168 atoms; the film is strained by −0.6% and −1.4% in the plane and +0.5% along its normal", "values": {"valence_offset_eV": -4.94, "conduction_offset_eV": 2.71, "work_of_separation_J_per_m2": 1.25, "shortest_distance_across_A": 2.25, "interface_dipole_eV": 0.81, "alignment": "straddling (type I), with the lower conduction edge in NdPdBi and the higher valence edge in NdPdBi"}, "standard_errors": {"valence_offset_eV": 0.09, "conduction_offset_eV": 0.09, "interface_dipole_eV": 0.09}, "definitions": {"valence_offset_eV": "The film's valence edge less the substrate's.", "conduction_offset_eV": "The film's conduction edge less the substrate's.", "work_of_separation_J_per_m2": "The energy to part the interface into two relaxed slabs, with the film still strained.", "shortest_distance_across_A": "The shortest distance between an atom of the substrate and one of the film.", "interface_dipole_eV": "How far joining raises the film's levels against the substrate's, from where a common vacuum level puts them.", "standard_errors": "Rough allowances for tied endings, a field in a slab, charge in r²SCAN's bands or a semimetal's gap on the k-mesh. They aren't statistical, and leave out the method's own error."}, "search": ["the learned potential PET-MAD, with D3's dispersion, relaxed 32 placings, and has a work of separation of 1.42 J/m² for this one", "NdPdBi ends, before relaxing and in one cell of its face, in NdPdBi, NdPdBi at 2.4 Å", "SiO₂ ends, before relaxing and in one cell of its face, in O, SiO at 0.9 Å, SiO₂ at 1.3 Å, SiO at 1.7 Å", "SiO₂ is chiral, and the search may have laid it in either hand", "the potential has no spin, and was given La in place of Nd"], "other_endings": [], "bonding": "shortest distance across 2.25 Å (O–Nd, the film's atom first); contacts within 1.17 times their covalent radii and 0.7 Å of both atoms' shortest: O–Nd 6.1 per nm² at 2.25–2.88 Å, Si–Pd 1.5 per nm² at 2.35 Å, Si–Bi 1.5 per nm² at 2.64 Å", "structure": {"cell_A": [[4.806, 0.0, 0.0], [0.0, 13.593, 0.0], [0.0, 0.0, 56.0]], "symbols": "Nd Pd Bi Nd Pd Bi Nd Pd Bi Nd Pd Bi Nd Pd Bi Nd Pd Bi Nd Pd Bi Nd Pd Bi Nd Pd Bi Nd Pd Bi Nd Pd Bi Nd Pd Bi Nd Pd Bi Nd Pd Bi Nd Pd Bi Nd Pd Bi Nd Pd Bi Nd Pd Bi Nd Pd Bi Nd Pd Bi O Si O O Si O O Si O O Si O O Si O O Si O O Si O O Si O O Si O O Si O O Si O O Si O O Si O O Si O O Si O O Si O O Si O O Si O O Si O O Si O O Si O O Si O O Si O O Si O O Si O O Si O O Si O O Si O O Si O O Si O O Si O O Si O O Si O O Si O O Si O O Si O", "substrate_atoms": 60, "positions_from_the_learned_potential_A": [[2.4, 3.41, 6.74], [0.0, 5.11, 6.93], [2.4, 0.02, 6.66], [4.81, 13.58, 9.12], [2.4, 1.71, 9.15], [4.8, 3.36, 9.17], [2.4, 3.4, 11.6], [0.0, 5.1, 11.6], [2.4, 0.0, 11.6], [0.0, 0.0, 14.0], [2.4, 1.7, 14.0], [0.0, 3.4, 14.0], [2.4, 3.4, 16.41], [0.0, 5.1, 16.41], [2.4, 0.0, 16.41], [0.0, 0.0, 18.81], [2.4, 1.7, 18.81], [0.0, 3.4, 18.81], [2.4, 3.4, 21.21], [0.0, 5.1, 21.21], [2.4, 0.0, 21.21], [0.0, 0.0, 23.61], [2.4, 1.7, 23.61], [0.0, 3.4, 23.61], [2.44, 3.41, 26.01], [0.02, 5.19, 26.03], [2.41, 13.55, 26.07], [0.13, 13.44, 28.87], [2.53, 1.74, 28.2], [0.11, 3.27, 28.4], [2.4, 10.21, 6.74], [0.0, 11.91, 6.93], [2.4, 6.82, 6.66], [4.81, 6.79, 9.12], [2.4, 8.51, 9.15], [4.8, 10.16, 9.17], [2.4, 10.19, 11.6], [0.0, 11.89, 11.6], [2.4, 6.8, 11.6], [0.0, 6.8, 14.0], [2.4, 8.5, 14.0], [0.0, 10.19, 14.0], [2.4, 10.19, 16.41], [0.0, 11.89, 16.41], [2.4, 6.8, 16.41], [0.0, 6.8, 18.81], [2.4, 8.5, 18.81], [0.0, 10.19, 18.81], [2.4, 10.19, 21.21], [0.0, 11.89, 21.21], [2.4, 6.8, 21.21], [0.0, 6.8, 23.61], [2.4, 8.5, 23.61], [0.0, 10.19, 23.61], [2.38, 10.17, 26.08], [4.79, 11.96, 26.02], [2.37, 6.82, 26.12], [4.65, 6.74, 28.62], [2.48, 8.94, 29.08], [0.0, 10.14, 28.26], [3.19, 7.4, 49.34], [3.38, 12.27, 47.35], [1.45, 9.39, 48.54], [4.29, 11.18, 48.06], [2.37, 8.05, 48.22], [1.87, 11.89, 47.51], [1.29, 7.01, 47.44], [0.93, 10.57, 47.64], [3.21, 8.55, 46.85], [0.75, 10.13, 46.08], [3.16, 8.15, 45.32], [3.73, 11.99, 45.4], [4.1, 6.85, 45.01], [4.63, 10.6, 44.88], [1.73, 7.76, 44.71], [3.6, 9.45, 44.45], [0.76, 6.53, 44.45], [0.75, 10.91, 43.62], [0.75, 6.23, 42.87], [0.74, 10.66, 42.02], [3.7, 7.75, 41.86], [1.66, 9.38, 41.67], [4.63, 6.46, 41.58], [4.06, 10.35, 41.48], [1.29, 11.98, 41.29], [3.14, 9.07, 41.13], [0.75, 6.7, 40.28], [3.16, 8.82, 39.54], [0.74, 6.45, 38.68], [1.29, 10.34, 38.53], [4.06, 11.96, 38.33], [2.23, 9.05, 38.24], [4.06, 6.14, 38.14], [1.29, 7.77, 37.95], [0.74, 11.66, 37.79], [3.16, 9.29, 36.94], [0.75, 11.4, 36.2], [3.12, 9.04, 35.36], [1.26, 6.11, 35.33], [4.02, 7.74, 34.99], [4.61, 11.64, 34.92], [1.62, 8.73, 34.86], [3.68, 10.35, 34.62], [0.73, 7.42, 34.58], [0.71, 11.88, 33.6], [0.83, 7.06, 33.0], [0.73, 11.52, 32.04], [3.86, 8.68, 31.96], [1.73, 10.27, 31.79], [0.03, 7.42, 31.67], [4.08, 11.21, 31.4], [3.87, 6.14, 31.22], [3.16, 9.88, 31.1], [0.99, 7.57, 30.38], [0.79, 0.6, 49.34], [0.98, 5.48, 47.35], [3.86, 2.59, 48.54], [1.89, 4.39, 48.06], [4.78, 1.25, 48.22], [4.27, 5.09, 47.51], [3.69, 0.21, 47.44], [3.33, 3.78, 47.64], [0.81, 1.75, 46.85], [3.15, 3.33, 46.08], [0.76, 1.35, 45.32], [1.33, 5.19, 45.4], [1.7, 0.05, 45.01], [2.23, 3.8, 44.88], [4.13, 0.96, 44.71], [1.19, 2.66, 44.45], [3.16, 13.32, 44.45], [3.16, 4.11, 43.62], [3.16, 13.02, 42.87], [3.14, 3.86, 42.02], [1.29, 0.95, 41.86], [4.06, 2.58, 41.67], [2.23, 13.26, 41.58], [1.65, 3.56, 41.48], [3.69, 5.18, 41.29], [0.74, 2.27, 41.13], [3.16, 13.49, 40.28], [0.75, 2.02, 39.54], [3.14, 13.24, 38.68], [3.7, 3.54, 38.53], [1.66, 5.17, 38.33], [4.63, 2.26, 38.24], [1.65, 12.94, 38.14], [3.69, 0.97, 37.95], [3.14, 4.86, 37.79], [0.75, 2.49, 36.94], [3.16, 4.61, 36.2], [0.72, 2.25, 35.35], [3.67, 12.93, 35.16], [1.62, 0.96, 34.97], [2.2, 4.86, 34.93], [4.04, 1.94, 34.78], [1.29, 3.56, 34.6], [3.11, 0.66, 34.45], [3.06, 5.18, 33.59], [3.07, 0.4, 32.84], [3.24, 4.84, 32.03], [1.32, 1.84, 31.44], [4.26, 3.6, 31.88], [2.27, 0.53, 31.46], [1.85, 4.47, 31.29], [1.21, 12.86, 31.22], [0.77, 3.3, 30.97], [3.19, 0.46, 30.15]], "relaxed_positions_A": [[2.4, 3.41, 6.74], [0.0, 5.11, 6.93], [2.4, 0.02, 6.66], [4.81, 13.58, 9.12], [2.4, 1.71, 9.15], [4.8, 3.36, 9.17], [2.4, 3.4, 11.6], [0.0, 5.1, 11.6], [2.4, 0.0, 11.6], [0.0, 0.0, 14.0], [2.4, 1.7, 14.0], [0.0, 3.4, 14.0], [2.4, 3.4, 16.41], [0.0, 5.1, 16.41], [2.4, 0.0, 16.41], [0.0, 0.0, 18.81], [2.4, 1.7, 18.81], [0.0, 3.4, 18.81], [2.4, 3.4, 21.21], [0.0, 5.1, 21.21], [2.4, 0.0, 21.21], [0.0, 0.0, 23.61], [2.4, 1.7, 23.61], [0.0, 3.4, 23.61], [2.42, 3.4, 25.99], [0.03, 5.14, 25.97], [2.41, 13.54, 26.03], [0.06, 13.5, 28.64], [2.46, 1.68, 28.18], [0.06, 3.3, 28.36], [2.4, 10.21, 6.74], [0.0, 11.91, 6.93], [2.4, 6.82, 6.66], [4.81, 6.79, 9.12], [2.4, 8.51, 9.15], [4.8, 10.16, 9.17], [2.4, 10.19, 11.6], [0.0, 11.89, 11.6], [2.4, 6.8, 11.6], [0.0, 6.8, 14.0], [2.4, 8.5, 14.0], [0.0, 10.19, 14.0], [2.4, 10.19, 16.41], [0.0, 11.89, 16.41], [2.4, 6.8, 16.41], [0.0, 6.8, 18.81], [2.4, 8.5, 18.81], [0.0, 10.19, 18.81], [2.4, 10.19, 21.21], [0.0, 11.89, 21.21], [2.4, 6.8, 21.21], [0.0, 6.8, 23.61], [2.4, 8.5, 23.61], [0.0, 10.19, 23.61], [2.39, 10.16, 26.02], [4.79, 11.92, 25.99], [2.39, 6.81, 26.11], [4.78, 6.81, 28.47], [2.52, 8.9, 28.95], [0.03, 10.2, 28.3], [3.19, 7.42, 49.25], [3.38, 12.3, 47.26], [1.45, 9.41, 48.44], [4.29, 11.21, 47.96], [2.37, 8.07, 48.13], [1.86, 11.91, 47.41], [1.28, 7.03, 47.34], [0.92, 10.6, 47.55], [3.2, 8.57, 46.76], [0.75, 10.16, 45.98], [3.16, 8.17, 45.23], [3.73, 12.01, 45.31], [4.1, 6.87, 44.91], [4.63, 10.62, 44.79], [1.72, 7.78, 44.62], [3.59, 9.48, 44.36], [0.76, 6.55, 44.36], [0.75, 10.93, 43.53], [0.75, 6.25, 42.78], [0.73, 10.68, 41.93], [3.69, 7.77, 41.77], [1.65, 9.4, 41.58], [4.63, 6.49, 41.48], [4.05, 10.38, 41.39], [1.28, 12.0, 41.2], [3.14, 9.09, 41.04], [0.75, 6.72, 40.19], [3.15, 8.84, 39.44], [0.73, 6.47, 38.59], [1.29, 10.36, 38.43], [4.05, 11.99, 38.24], [2.22, 9.08, 38.15], [4.05, 6.17, 38.05], [1.28, 7.8, 37.86], [0.73, 11.68, 37.7], [3.15, 9.31, 36.85], [0.75, 11.43, 36.1], [3.12, 9.05, 35.26], [1.26, 6.13, 35.24], [4.02, 7.75, 34.93], [4.62, 11.66, 34.8], [1.61, 8.75, 34.78], [3.69, 10.37, 34.53], [0.72, 7.44, 34.47], [0.72, 11.9, 33.49], [0.8, 7.09, 32.9], [0.74, 11.55, 31.91], [3.83, 8.68, 31.84], [1.72, 10.29, 31.68], [0.02, 7.43, 31.54], [4.06, 11.23, 31.35], [3.88, 6.13, 31.12], [3.15, 9.9, 30.98], [1.02, 7.58, 30.3], [0.78, 0.63, 49.25], [0.97, 5.5, 47.26], [3.85, 2.62, 48.44], [1.88, 4.41, 47.96], [4.77, 1.28, 48.13], [4.26, 5.12, 47.41], [3.68, 0.23, 47.34], [3.32, 3.8, 47.55], [0.8, 1.78, 46.76], [3.15, 3.36, 45.98], [0.75, 1.38, 45.23], [1.32, 5.22, 45.31], [1.69, 0.08, 44.91], [2.22, 3.82, 44.79], [4.12, 0.99, 44.62], [1.19, 2.68, 44.36], [3.16, 13.35, 44.36], [3.15, 4.13, 43.53], [3.15, 13.05, 42.78], [3.14, 3.89, 41.93], [1.29, 0.98, 41.77], [4.05, 2.6, 41.58], [2.22, 13.29, 41.48], [1.65, 3.58, 41.39], [3.69, 5.21, 41.2], [0.73, 2.3, 41.04], [3.15, 13.52, 40.19], [0.75, 2.04, 39.44], [3.14, 13.27, 38.59], [3.69, 3.56, 38.43], [1.65, 5.19, 38.24], [4.63, 2.28, 38.15], [1.65, 12.97, 38.05], [3.69, 1.0, 37.86], [3.14, 4.88, 37.7], [0.75, 2.51, 36.85], [3.15, 4.63, 36.1], [0.72, 2.26, 35.25], [3.68, 12.94, 35.1], [1.63, 0.97, 34.92], [2.2, 4.88, 34.82], [4.04, 1.94, 34.7], [1.29, 3.57, 34.52], [3.1, 0.66, 34.36], [3.07, 5.21, 33.5], [3.05, 0.37, 32.78], [3.25, 4.85, 31.93], [1.35, 1.88, 31.44], [4.26, 3.59, 31.82], [2.29, 0.55, 31.36], [1.84, 4.49, 31.23], [1.23, 12.89, 31.1], [0.77, 3.3, 30.91], [3.29, 0.54, 30.14]], "largest_force_eV_per_A": 0.037}, "notes_on_the_results": {"warnings": ["The slab of SiO₂ carries a field, by which its levels are put 0.58 eV higher at the interface than in its middle. The values are less sure for that.", "Alone, the slab of SiO₂ has states deep in its gap, as a face that isn't fully reconstructed does. Its bare levels, the dipole and the work may therefore be far from a real surface's, and so may the line-up where the crystals hardly bond.", "Alone, the slab of SiO₂ has rearranged, moving an atom of O by 1.9 Å. Its bare levels are that slab's, and the work is measured against it."]}, "run_times": ["structure search with the learned potential PET-MAD and D3 (168 atoms): 750 s on 16 vCPUs (AMD EPYC).", "r²SCAN+rVV10 potentials and edges of a bulk crystal in our DFT code, 2 runs (3 to 9 atoms): 4 to 8 s each on 16 vCPUs (AMD EPYC).", "HSE06 band edges of a bulk crystal in our DFT code (3 atoms): 20 s on 16 vCPUs (AMD EPYC).", "HSE06 band edges of a bulk crystal in our DFT code (9 atoms): 16 s on 16 vCPUs (AMD EPYC).", "r²SCAN+rVV10 relaxation of a slab in our DFT code, 3 runs (60 to 168 atoms): 104 to 1,438 s each on 16 vCPUs (AMD EPYC, Intel Xeon).", "r²SCAN+rVV10 single point of a slab in our DFT code, 3 runs (60 to 168 atoms): 43 to 294 s each on 16 vCPUs (AMD EPYC)."]}